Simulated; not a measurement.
{"property": "segregation of a dopant, solute or vacancy to a planar fault", "host": "Ir", "host_structure": "fcc", "fault": "top of the slip by 1/6[1 1 -2] on (1 1 1)", "guest": "Nb on a site of Ir", "series": ["Guests on sites of Ir at the top of the slip by 1/6[1 1 -2] on (1 1 1) in fcc Ir"], "definition": "A segregation energy is that of the cell with the guest at a site, less that with it at the reference, 10.0 Å from the fault's middle. A negative one means that the fault binds the guest. The crystal has slipped by 0.58 of the vector, where its energy is highest, so a negative one lowers the barrier to slip.", "method": "r²SCAN, with plane waves and PAW, in a fixed periodic cell of 120 sites, in which the faults lie 22 Å apart and the guest 9.4 Å from its images. The learned potential PET-MAD, which knows no charge, relaxed 15 starts, with the guest or its neighbours pushed off each site. r²SCAN relaxed every atom, from each ideal site, keeping each start's symmetry, with each atomic plane's centre held sideways. The plane waves faded out smoothly about a cutoff of 570 eV, with Gaussian smearing of 0.2 eV, and energies are taken to zero width. It was relaxed on 4×4×1 k-points, and its energy is on 7×7×2. The DFT code's search for lower electronic states ran on each final structure, on the coarser mesh, and included magnetic ones. PBEsol and RPBE repeated the main sites as single points on r²SCAN's structures, at 330 and 330 eV. The structures were scaled by 0.996 for PBEsol and 1.011 for RPBE, which brings the pure host to that functional's own volume. There is no spin–orbit coupling, and no vibration or temperature. Neighbours are listed out to 3.32 Å, or to 1.22 times the nearest one's distance if that is more.", "known_errors": "These segregation energies haven't been checked against measurements. Wider or longer cells, or denser k-meshes, moved the energies of ten substitutional solutes in nonmagnetic elemental metals by 0.005 eV (5%) on average, and at most by 0.02. Larger cells weren't tried in compounds. A search with three times the starts and no symmetry changed one of 13 cases drawn at random, none of them an interstitial, by over 0.01 eV. That was Ni in TiN, by 0.06, which can leave its site in several directions. A metal's expansion is an estimate, corrected by the finer mesh's stress and a guessed stiffness, and can differ by 0.05 Å from its relaxed structure's.", "segregation_energy_on_the_site_nearest_the_fault's_middle_eV": {"r2SCAN": -0.074, "PBEsol": -0.066, "RPBE": -0.05}, "agreement": "The methods agree on the sign. They span 0.024, or 38% of their mean size.", "lowest_site_near_the_fault": {"height_ang": -3.37, "segregation_energy_eV": {"r2SCAN": -0.194, "PBEsol": -0.176, "RPBE": -0.169}}, "sites": [{"height_ang": -1.16, "segregation_energy_eV": {"r2SCAN": -0.074, "PBEsol": -0.066, "RPBE": -0.05}, "r2SCAN": {"without_the_guest": {"neighbours_ang": "2 Ir at 2.695, 3 Ir at 2.707, 6 Ir at 2.719, 1 Ir at 3.220", "bader_charge_e": -0.02}, "neighbours_ang": "2 Ir at 2.672, 3 Ir at 2.721, 1 Ir at 2.726, 2 Ir at 2.745, 2 Ir at 2.764, 1 Ir at 2.769, 1 Ir at 3.097, 1 Ir at 3.316", "move_off_the_site_ang": 0.1, "bader_charge_e": 1.62, "segregation_on_the_coarser_mesh_eV": -0.077}}, {"height_ang": -3.37, "segregation_energy_eV": {"r2SCAN": -0.194, "PBEsol": -0.176, "RPBE": -0.169}, "r2SCAN": {"without_the_guest": {"neighbours_ang": "3 Ir at 2.707, 9 Ir at 2.718", "bader_charge_e": 0.02}, "neighbours_ang": "2 Ir at 2.689, 3 Ir at 2.703, 4 Ir at 2.715, 2 Ir at 2.748, 1 Ir at 2.762", "move_off_the_site_ang": 0.05, "bader_charge_e": 1.64, "segregation_on_the_coarser_mesh_eV": -0.191}}, {"height_ang": -5.58, "segregation_energy_eV": {"r2SCAN": 0.044}, "r2SCAN": {"without_the_guest": {"neighbours_ang": "12 Ir at 2.718", "bader_charge_e": 0.0}, "neighbours_ang": "6 Ir at 2.713, 3 Ir at 2.718, 3 Ir at 2.723", "move_off_the_site_ang": 0.01, "bader_charge_e": 1.63, "segregation_on_the_coarser_mesh_eV": 0.048}}, {"height_ang": -7.8, "segregation_energy_eV": {"r2SCAN": 0.014}, "r2SCAN": {"without_the_guest": {"neighbours_ang": "12 Ir at 2.719", "bader_charge_e": 0.0}, "neighbours_ang": "6 Ir at 2.713, 3 Ir at 2.720, 3 Ir at 2.724", "move_off_the_site_ang": 0.0, "bader_charge_e": 1.63, "segregation_on_the_coarser_mesh_eV": 0.023}}, {"height_ang": -10.02, "role": "the reference", "stands_at_eV": 0.0, "r2SCAN": {"without_the_guest": {"neighbours_ang": "12 Ir at 2.719", "bader_charge_e": 0.0}, "neighbours_ang": "6 Ir at 2.713, 6 Ir at 2.722", "move_off_the_site_ang": 0.0, "bader_charge_e": 1.63}}], "change_in_the_fault's_energy_for_each_percent_of_those_sites_mJ_per_m2": {"about": "It's an estimate for dilute guests spread at random, with no segregation. One part sums the energies on the 6 atomic planes of Ir nearest the fault, and is uncertain by about 2.1, from the reference alone. The other is from the fault's own stress, as each per cent changes the lattice by +0.065%, taken as alike along all axes.", "r2SCAN": -11.3, "its_parts": {"from_the_sites": -11.2, "from_the_lattice": 0.0}}, "relaxation_volume_at_the_reference_from_the_cell's_pressure_r2SCAN_ang3": 2.8, "clean_fault_r2SCAN": {"energy_mJ_per_m2": 730, "expansion_along_the_normal_ang": 0.07, "volume_for_each_site_ang3": 14.26}, "perfect_crystal_r2SCAN": {"space_group": "Fm-3m (225)", "unstrained_cell_to_which_the_indices_refer": {"a_ang": 3.845, "b_ang": 3.845, "c_ang": 3.845, "alpha": 90.0, "beta": 90.0, "gamma": 90.0}, "bulk_modulus_at_fixed_shape_and_sites_GPa": 377}, "structures_r2SCAN": {"about": "The atoms are those nearest the guest, in Å from it, with z along the fault's normal.", "cell_ang": [[8.157, -4.709, 0.0], [0.0, 9.419, 0.0], [-0.571, 1.24, 22.269]], "at_a_height_of_-1.16_ang": ["Nb 0.000 0.000 0.000", "Ir -0.570 1.299 2.264", "Ir 0.839 -1.141 2.265", "Ir -1.343 -2.361 -0.123", "Ir -2.717 0.021 -0.124", "Ir 1.372 -2.351 -0.091", "Ir -1.353 2.365 -0.092", "Ir 2.743 0.013 -0.113", "Ir 1.381 2.371 -0.111", "Ir 1.362 -0.770 -2.279", "Ir 0.013 1.567 -2.278", "Ir -1.339 -0.772 -2.297", "Ir -1.900 -1.095 2.187", "Ir 2.138 1.235 2.215", "Ir 0.018 -3.128 -2.304", "Ir -2.702 1.582 -2.304", "Ir 2.730 1.577 -2.303", "Ir -0.560 -3.459 2.224", "Ir -3.276 1.246 2.224", "Ir 3.518 -1.099 2.223", "Ir 0.807 3.598 2.223", "Ir -0.556 -0.320 4.429", "Ir 2.156 -3.465 2.229", "Ir -1.924 3.602 2.229", "Ir -4.058 -2.342 -0.100", "Ir 0.016 -4.702 -0.102", "Ir -4.065 2.366 -0.102", "Ir -2.708 -3.128 -2.310", "Ir 2.734 -3.128 -2.305", "Ir -1.341 3.933 -2.305"], "at_the_reference": ["Nb 0.000 0.000 0.000", "Ir 1.356 2.349 0.000", "Ir 2.712 0.000 0.001", "Ir -1.357 -2.349 0.000", "Ir -2.713 0.000 0.000", "Ir 1.356 -2.350 0.001", "Ir -1.358 2.350 -0.001", "Ir 1.358 -0.785 -2.223", "Ir -0.001 -1.571 2.222", "Ir -1.360 0.784 2.223", "Ir -0.001 1.570 -2.223", "Ir -1.360 -0.786 -2.223", "Ir 1.360 0.785 2.224", "Ir 2.719 1.569 -2.219", "Ir 0.000 -3.139 -2.218", "Ir 2.718 -1.570 2.219", "Ir -0.001 3.139 2.219", "Ir -2.720 -1.570 2.219", "Ir -2.719 1.569 -2.219", "Ir 4.077 -2.355 0.000", "Ir 1.358 0.784 -4.440", "Ir 4.078 2.354 0.000", "Ir -0.001 4.709 0.000", "Ir 2.721 3.138 2.222", "Ir 4.078 -0.788 -2.222", "Ir -0.001 -1.569 -4.441", "Ir -1.360 0.784 -4.441", "Ir -0.001 1.568 4.443", "Ir -2.722 -3.139 -2.222", "Ir -1.358 3.926 -2.222"]}, "run_times": ["r²SCAN relaxation of the perfect crystal, in the DFT code (1 atoms): 14 s on 8 vCPUs (AMD EPYC).", "r²SCAN single points of the perfect crystal, in the DFT code (10 atoms): 239 s on 8 vCPUs (AMD EPYC).", "r²SCAN relaxations and single points along a slip, in the DFT code, 2 runs (10 atoms): 245 to 1,993 s each on 16 vCPUs (AMD EPYC).", "a search of a guest's sites and forms on the learned potential PET-MAD (120 atoms): 39 s on 16 vCPUs (Intel Xeon).", "r²SCAN runs of the wide cell without a guest, in the DFT code, 2 runs (120 atoms): 302 to 1,418 s each on 16 vCPUs (AMD EPYC).", "r²SCAN relaxation and single point of a guest at one site, in the DFT code, 5 runs (120 atoms): 2,863 to 5,166 s each on 32 vCPUs (Intel Xeon).", "PBEsol search for the perfect crystal's volume, in the DFT code (1 atoms): 5 s on 8 vCPUs (AMD EPYC).", "PBEsol single points on r²SCAN's structures, in the DFT code, 3 runs (120 atoms): 1,887 to 2,532 s each on 16 vCPUs (Intel Xeon).", "RPBE search for the perfect crystal's volume, in the DFT code (1 atoms): 4 s on 8 vCPUs (AMD EPYC).", "RPBE single points on r²SCAN's structures, in the DFT code, 3 runs (120 atoms): 911 to 1,166 s each on 16 vCPUs (Intel Xeon)."]}